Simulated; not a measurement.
{"formula": "Ba2YGaS5", "space_group": "P-1", "property": "pair of antisites", "of": {"defect": "Ba and Y on each other's sites", "charge": 0}, "method": {"name": "r²SCAN+rVV10 supercell, relaxed in a fixed cell", "program": "dft", "known_error": "It wasn't checked against measurement; in our tests larger cells changed it by up to 0.52 eV, and may change it by more where the two atoms aren't neighbours or leave their sites."}, "notes": ["Two nearby atoms of unlike elements, from among Ba, Ga and Y, were exchanged in a supercell of 72 atoms that repeats every 12.5 Å, and all atoms were relaxed in the fixed cell.", "Only the neutral defect was calculated, though in a crystal with a gap a charged one may cost less.", "An element's sites are numbered in the order in which the structure lists them.", "The remaining notes are on the crystal's structure and ground state.", "The gap in r²SCAN+rVV10 is typically 20 to 30% too narrow, by our tests."], "structure": {"cell": {"a": 7.045, "b": 8.379, "c": 9.061, "alpha": 103.61, "beta": 103.15, "gamma": 107.5}, "sites": [["Ba", "2i", 0.1306, 0.4755, 0.2878], ["Ba", "2i", 0.1659, 0.9916, 0.2967], ["Y", "2i", 0.4964, 0.2293, 0.9976], ["Ga", "2i", 0.3047, 0.3712, 0.6876], ["S", "2i", -0.0052, 0.2429, 0.4949], ["S", "2i", 0.209, 0.9119, 0.9469], ["S", "2i", 0.2153, 0.4079, 0.9239], ["S", "2i", 0.4819, 0.6478, 0.6893], ["S", "2i", 0.4876, 0.1892, 0.6866]], "relaxed_in": "r²SCAN+rVV10", "starting_structure": "a guess, made by putting other elements into another crystal's structure, and relaxing or resizing it with learned potentials"}, "values": {"energy_to_exchange_two_nearby_atoms_eV": 1.68}, "ground_state": {"method": "r²SCAN+rVV10", "program": "dft", "energy_above_hull_meV_per_atom": 0, "magnetic_order": "none"}, "notes_on_the_results": {"notes": ["The cheapest pair is Ba1–Y (4.68 Å), whose exchange takes 1.68 eV.", "The mean distance to the atoms that were nearest to each site goes from 3.23 to 2.97 Å with Y on Ba1's site (7 S, which end at 2.77 to 3.54 Å) and from 2.77 to 3.05 Å with Ba on Y's site (6 S, which end at 2.98 to 3.15 Å). Those atoms are each site's nearest before the swap, and needn't be so afterwards.", "The crystal's gap in r²SCAN+rVV10 is 2.39 eV, and the swap leaves no level deep in it, and no free electrons or holes.", "A learned potential (PET-OMat) gave DFT its first guesses, and found no other low minimum by pushing the atoms around this pair, leaving aside any in which it goes back. Also relaxed: Ba1–Y (4.64 Å), 0.02 eV higher; Ba1–Y (4.21 Å), 0.29 eV higher; Ba2–Y (4.40 Å) from its first guess, 0.36 eV higher; Ba2–Y (4.40 Å) from a pushed guess, 0.57 eV higher; Ba2–Y (4.37 Å) from its first guess, 0.58 eV higher; Ga–Y (3.46 Å), 0.66 eV higher; Ga–Y (3.49 Å), 0.70 eV higher; Ba2–Y (4.37 Å) from a pushed guess, 0.79 eV higher. Further pairs were relaxed only with that potential, which puts Ba1–Ga (3.73 Å), Ba1–Ga (3.69 Å), Ba1–Ga (3.94 Å) and 2 more higher, though it can misrank them."]}, "run_times": {"this_property": ["The learned potential PET-OMat, relaxations of a supercell with an antisite pair (72 atoms, 12 defect positions): 97 s on 16 vCPUs (AMD EPYC).", "r²SCAN+rVV10 relaxation in a fixed cell, 10 runs (72 atoms, 4 k-points): from 17 s to 63 s (both of those: 5 steps) on 16 vCPUs, summing to 6.2 min.", "r²SCAN+rVV10 single point, 21 runs: from 6 s (18 atoms, 48 k-points) to 70 s (72 atoms, 4 k-points, spin-polarised) on 16 vCPUs, summing to 15 min.", "r²SCAN+rVV10 single point (18 atoms, 16 k-points): 22 s on 4 vCPUs (Intel Xeon).", "Together these used 6.2 vCPU-hours.", "Its runs, timed or not, include those on the perfect crystal."]}}